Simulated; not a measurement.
{"series": "The 180° wall on (010), with the tetragonal pattern reversed and the polar layers in register, which is locally Pbca, moving so that the threefold oxygens pass through the cations' plane, into the next tetrahedron along c, in bulk ZrO₂ that is strained across its polar axis", "what_changes": "the biaxial strain", "about": "These values are gathered from the members' own records, and the series may have further members that aren't given here. A pair of members is compared in the methods that have both. The methods disagree on it if two put it in opposite orders, each by more than any stated margin, and it's otherwise too close to tell if one is within that margin. Signs are counted likewise. A percentage is null where the mean size is within the margin. Agreement between methods doesn't show that they're right.", "quantities": [{"quantity": "the wall's energy, in mJ/m²", "methods_and_checks": ["Plane-wave PAW DFT at 0 K in the DFT code. r²SCAN+rVV10, r²SCAN and PBEsol each have their own structures, and the LDA and HSE06 are single points on the first's, scaled to their own lattices. No directly measured wall energy was found to check these against."], "members": [{"member": "−3%", "r²SCAN+rVV10": -80.9, "r²SCAN": -72.3, "PBEsol": -69.9, "LDA": -74.7, "HSE06": -66.7}, {"member": "−2%", "r²SCAN+rVV10": -60.8, "r²SCAN": -51.8, "PBEsol": -51.2, "LDA": -56.0, "HSE06": -45.7}, {"member": "−1%", "r²SCAN+rVV10": -41.8, "r²SCAN": -31.9, "PBEsol": -34.0, "LDA": -39.8, "HSE06": -25.0}, {"member": "0%", "r²SCAN+rVV10": -22.6, "r²SCAN": -10.8, "PBEsol": -16.9, "LDA": -25.5, "HSE06": -3.7}, {"member": "+1%", "r²SCAN+rVV10": -1.0, "r²SCAN": 13.7, "PBEsol": 1.9, "LDA": -11.5, "HSE06": 21.5}, {"member": "+2%", "r²SCAN+rVV10": 25.7, "r²SCAN": 45.1, "PBEsol": 25.0, "LDA": 4.1, "HSE06": 54.1}], "agreement": {"margin": 2.0, "all methods": {"on_each_member's_sign": {"agree": 5, "disagree": 1}, "on_each_pair's_order": {"agree": 15, "disagree": 0}}, "r²SCAN against r²SCAN+rVV10": {"on_each_member's_sign": {"agree": 5, "disagree": 0, "too_close_to_tell": 1}, "on_each_pair's_order": {"agree": 15, "disagree": 0}, "mean_difference": 12.2, "mean_absolute_difference_as_percent_of_the_mean_size": 31.5, "mean_absolute_difference_in_changes_between_members_as_percent_of_their_mean_size": 10.0}, "PBEsol against r²SCAN+rVV10": {"on_each_member's_sign": {"agree": 5, "disagree": 0, "too_close_to_tell": 1}, "on_each_pair's_order": {"agree": 15, "disagree": 0}, "mean_difference": 6.05, "mean_absolute_difference_as_percent_of_the_mean_size": 16.2, "mean_absolute_difference_in_changes_between_members_as_percent_of_their_mean_size": 11.0}, "LDA against r²SCAN+rVV10": {"on_each_member's_sign": {"agree": 5, "disagree": 0, "too_close_to_tell": 1}, "on_each_pair's_order": {"agree": 15, "disagree": 0}, "mean_difference": -3.67, "mean_absolute_difference_as_percent_of_the_mean_size": 20.6, "mean_absolute_difference_in_changes_between_members_as_percent_of_their_mean_size": 25.9}, "HSE06 against r²SCAN+rVV10": {"on_each_member's_sign": {"agree": 5, "disagree": 0, "too_close_to_tell": 1}, "on_each_pair's_order": {"agree": 15, "disagree": 0}, "mean_difference": 19.3, "mean_absolute_difference_as_percent_of_the_mean_size": 49.8, "mean_absolute_difference_in_changes_between_members_as_percent_of_their_mean_size": 13.0}}}, {"quantity": "the barrier to one step of the whole wall, in mJ/m²", "methods_and_checks": ["Plane-wave PAW DFT at 0 K in the DFT code. r²SCAN+rVV10, r²SCAN and PBEsol each have their own structures, and the LDA and HSE06 are single points on the first's, scaled to their own lattices. These barriers are for a periodic cell, and none has been checked against a measurement. In AlN eight defects' effects on one changed by 100% of their mean size, on average, in a cell of twice the area."], "members": [{"member": "−3%", "note": "In r²SCAN: The band passes a form that lies at least 43 meV below both its ends (15% of its height), which the values leave out. In PBEsol: The band passes a form that lies at least 32 meV below both its ends (12% of its height), which the values leave out. The barrier counts from the wall's own form, and a band can pass a monoclinic layer that lies lower than its images show.", "r²SCAN": 141.0, "PBEsol": 142.1, "LDA": 162.7, "HSE06": 169.3}, {"member": "−2%", "note": "In r²SCAN: The band passes a form that lies at least 25 meV below both its ends (8% of its height), which the values leave out. The barrier counts from the wall's own form, and a band can pass a monoclinic layer that lies lower than its images show.", "r²SCAN": 161.4, "PBEsol": 159.8, "LDA": 184.4, "HSE06": 191.5}, {"member": "−1%", "note": "The barrier counts from the wall's own form, and a band can pass a monoclinic layer that lies lower than its images show.", "PBEsol": 175.8, "LDA": 191.0, "HSE06": 203.2}, {"member": "0%", "note": "The barrier counts from the wall's own form, and a band can pass a monoclinic layer that lies lower than its images show.", "PBEsol": 186.5, "LDA": 199.5, "HSE06": 219.7}, {"member": "+1%", "note": "The barrier counts from the wall's own form, and a band can pass a monoclinic layer that lies lower than its images show.", "r²SCAN+rVV10": 197.7, "r²SCAN": 204.4, "LDA": 206.6, "HSE06": 236.8}, {"member": "+2%", "note": "The barrier counts from the wall's own form, and a band can pass a monoclinic layer that lies lower than its images show.", "r²SCAN+rVV10": 208.6, "r²SCAN": 222.1, "LDA": 206.9, "HSE06": 253.1}]}]}